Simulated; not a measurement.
{"formula": "BaCoSn", "space_group": "P4/nmm", "property": "magnetocrystalline anisotropy and orbital moments", "method": {"name": "r²SCAN with spin–orbit coupling, in the projected form, by second variation, summed by tetrahedra", "program": "dft", "known_error": "On 20 ferromagnetic metals in our tests, given their measured structures and orders, it had the measured easy direction for 16 and the anisotropy constant within a factor of two for 10, but another order can reverse its sign. r²SCAN has no unique form for spins that can tilt. On 60 random magnets with small cells, in the DFT code but with smearing, older PAW data and coarser k-meshes, the spin–orbit part in its multicollinear form, which we trust less, differed from the projected form's by a median of 21%, and had the other sign for 6. In the projected form, second variation came within 10% of self-consistent runs for 56 of the 58 of those that had both."}, "notes": ["These values belong to the calculated collinear order, which may well not be the real one, and another order would have others.", "In the calculated order, spins are opposed in half of the Co–Co pairs at 3.34 Å and in half at 4.73 Å. The real crystal's pattern can be another.", "The anisotropy is for 0 K, and includes the dipolar energy. We haven't tested the orbital moments against measurements.", "The remaining notes are on the crystal's structure and ground state.", "r²SCAN+rVV10 can give a metal moments that are too large, or that the real one lacks, and can choose the wrong order."], "caution": "The crystal's structure or ground state is in some doubt; see the notes after the results.", "values": {"anisotropy_constant_MJ_per_m3": 0.034, "anisotropy_energy_meV_per_magnetic_atom": 0.018, "easy_axis": "[0 0.72 1]", "hard_axis": "[0 1 −0.28]", "direction_is_clear_of_the_k_point_error": true, "orbital_moments_μB": {"spins along [0 0.72 1]": {"Ba": -0.004, "Co": 0.092}, "spins along a": {"Ba": -0.001, "Co": 0.094}}}, "structure": {"origin_choice": 2, "cell": {"a": 4.726, "c": 7.525}, "sites": [["Ba", "2c", 0.25, 0.25, 0.3215], ["Co", "2a", 0.75, 0.25, 0], ["Sn", "2c", 0.25, 0.25, 0.8357]], "relaxed_in": "r²SCAN+rVV10", "starting_structure": "a guess, made by putting other elements into a known structure and scaling its cell"}, "ground_state": {"method": "r²SCAN+rVV10", "program": "dft", "energy_above_hull_meV_per_atom": 304, "magnetic_order": "antiferromagnetic"}, "notes_on_the_results": {"notes": ["Spin–orbit coupling is added to the collinear state by second variation. In r²SCAN the spin moments within atomic spheres are Co ±1.83 μB.", "The easiest direction is [0 0.72 1]. Spins along a cost 0.0179 meV per magnetic atom more, and along [0 1 −0.28], the hardest, 0.0411. The barrier between the first two is K = 0.0341 MJ/m³, to within about 0.0166 from the k-points and how they are summed. The order has less symmetry than the crystal, and this is for the domain whose spins are reversed by the shortest step along b and kept by that along a.", "In meV per magnetic atom, the energy along a less that along [0 0.72 1] is made of +0.0100 from spin–orbit coupling in second variation with smearing, +0.0092 from removing the smearing and −0.0013 from the dipolar fields between the atoms (without a sample's shape). Half the change in each element's spin–orbit energy is Ba +0.0213, Co −0.0097, Sn −0.0017. That splits what two elements cause together equally between them, and would add up to the first part if second order were exact. The shares leave out what removing the smearing adds, so they are at best a rough guide to which element causes the anisotropy.", "Orbital moments are means over a site's atoms, projected on orthogonalised (Löwdin) atomic orbitals, in second variation, and positive where parallel to the atom's spin.", "The dipolar part is summed over the spin density of the run without spin–orbit coupling. It leaves out each atom's field on itself, taking an atom to be all the points that lie nearest to it. With touching spheres as the atoms, it would be −0.0014 meV per magnetic atom, in place of −0.0013.", "In its projected form, r²SCAN sees the spin density only along the direction that is being tested, so a tilt of the spins away from that direction has no exchange field.", "The finest k-mesh has 1,024 points. The directions' energies are summed on it by tetrahedra, which have no smearing but converge more slowly with the k-mesh. The density, the spin and orbital moments and the elements' shares have a Gaussian smearing of 0.1 eV. The PAW data and the cutoff, of 561 eV, are the defaults of the DFT code.", "The remaining notes are on the crystal's structure and ground state.", "The crystal's relaxation moved far from the starting structure.", "The crystal's strongest bonds, judged by their lengths, formed layers before its relaxation, and now form a three-dimensional network.", "In its magnetic order, a distortion strains the crystal by up to 0.5% and shifts atoms by up to 0.09 Å, which is averaged out in the structure that is given."]}, "run_times": {"this_property": ["r²SCAN single point (12 atoms, 128 k-points, spin-polarised): 58 s on 8 vCPUs (Intel Xeon).", "NumPy and SciPy, dipolar sum over the spin density: 8 s on 8 vCPUs (Intel Xeon).", "r²SCAN single point with force-theorem magnetic anisotropy, continued from the converged state (12 atoms, 128 k-points, 1,024-point k-mesh for the non-self-consistent bands, spin-polarised): 10 min on 8 vCPUs (Intel Xeon).", "Together these used 93 vCPU-minutes."]}}